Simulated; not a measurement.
{"series": "On a face-centred cubic metal's (111) face with an adatom, a metal atom takes 2 Cl and then 2 N₂H₄", "what_changes": "the metal", "about": "These values are gathered from the members' own records, and the series may have further members that aren't given here. A pair of members is compared in the methods that have both. The methods disagree on it if two put it in opposite orders, each by more than any stated margin, and it's otherwise too close to tell if one is within that margin. Signs are counted likewise. A percentage is null where the mean size is within the margin. Agreement between methods doesn't show that they're right.", "quantities": [{"quantity": "the energy of the whole removal from this site, in eV", "methods_and_checks": ["A model of a step in thermal atomic layer etching. Materials and reagents are varied systematically, so this pair needn't be a known or workable etch. Each value is the energy of its equation's right side less the left, so a large positive one is a very unfavourable step. What isn't in square brackets is a gas. Each gas is the one written molecule, though some would condense or form dimers, as those of Al and Ga do strongly. Plane-wave PAW DFT, with no zero-point terms. Learned potentials proposed the structures, r²SCAN+rVV10 converged them, and any other method is a single point on those. RPBE has no dispersion term, so can put a state that dispersion binds, as it does a large adsorbed molecule, far too high. This sort of step hasn't been checked against measurements on surfaces."], "members": [{"member": "Cu", "note": "[surface] + 2 HCl + 2 N₂H₄ → [flat surface] + CuCl₂(N₂H₄)₂ + H₂.", "r²SCAN+rVV10": -2.17, "rev-vdW-DF2": -1.74, "RPBE": -1.35}, {"member": "Ni", "note": "[surface] + 2 HCl + 2 N₂H₄ → [flat surface] + NiCl₂(N₂H₄)₂ + H₂. In r²SCAN+rVV10 another spin of NiCl₂(N₂H₄)₂ lies within 0.3 eV, which the other methods didn't calculate and may prefer.", "r²SCAN+rVV10": -3.12, "rev-vdW-DF2": -2.71, "RPBE": -2.14}], "agreement": {"margin": 0.03, "rev-vdW-DF2 against r²SCAN+rVV10": {"on_each_member's_sign": {"agree": 2, "disagree": 0}, "on_each_pair's_order": {"agree": 1, "disagree": 0}, "mean_difference": 0.42, "mean_absolute_difference_as_percent_of_the_mean_size": 15.9, "mean_absolute_difference_in_changes_between_members_as_percent_of_their_mean_size": 2.1}, "RPBE against r²SCAN+rVV10": {"on_each_member's_sign": {"agree": 2, "disagree": 0}, "on_each_pair's_order": {"agree": 1, "disagree": 0}, "mean_difference": 0.9, "mean_absolute_difference_as_percent_of_the_mean_size": 34.0, "mean_absolute_difference_in_changes_between_members_as_percent_of_their_mean_size": 16.8}}}, {"quantity": "the energy of the whole removal from the bulk crystal, in eV", "methods_and_checks": ["A model of a step in thermal atomic layer etching. Materials and reagents are varied systematically, so this pair needn't be a known or workable etch. Each value is the energy of its equation's right side less the left, so a large positive one is a very unfavourable step. What isn't in square brackets is a gas. Each gas is the one written molecule, though some would condense or form dimers, as those of Al and Ga do strongly. Plane-wave PAW DFT, with no zero-point terms. Learned potentials proposed the structures, r²SCAN+rVV10 converged them, and any other method is a single point on those. RPBE has no dispersion term, so can put a state that dispersion binds, as it does a large adsorbed molecule, far too high. This sort of step hasn't been checked against measurements on surfaces."], "members": [{"member": "Cu", "note": "[Cu's share of the crystal] + 2 HCl + 2 N₂H₄ → CuCl₂(N₂H₄)₂ + H₂.", "r²SCAN+rVV10": -1.2, "rev-vdW-DF2": -0.91, "RPBE": -0.63}, {"member": "Ni", "note": "[Ni's share of the crystal] + 2 HCl + 2 N₂H₄ → NiCl₂(N₂H₄)₂ + H₂. In r²SCAN+rVV10 another spin of NiCl₂(N₂H₄)₂ lies within 0.3 eV, which the other methods didn't calculate and may prefer.", "r²SCAN+rVV10": -1.81, "rev-vdW-DF2": -1.57, "RPBE": -1.14}], "agreement": {"margin": 0.03, "rev-vdW-DF2 against r²SCAN+rVV10": {"on_each_member's_sign": {"agree": 2, "disagree": 0}, "on_each_pair's_order": {"agree": 1, "disagree": 0}, "mean_difference": 0.265, "mean_absolute_difference_as_percent_of_the_mean_size": 17.6, "mean_absolute_difference_in_changes_between_members_as_percent_of_their_mean_size": 8.2}, "RPBE against r²SCAN+rVV10": {"on_each_member's_sign": {"agree": 2, "disagree": 0}, "on_each_pair's_order": {"agree": 1, "disagree": 0}, "mean_difference": 0.62, "mean_absolute_difference_as_percent_of_the_mean_size": 41.2, "mean_absolute_difference_in_changes_between_members_as_percent_of_their_mean_size": 16.4}}}]}